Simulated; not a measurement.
{"series": "Adsorption of H on rutile SnO₂(110)", "what_changes": "how the surface is ended", "about": "These values are gathered from the members' own records, and the series may have further members that aren't given here. A pair of members is compared in the methods that have both. The methods disagree on it if two put it in opposite orders, each by more than any stated margin, and it's otherwise too close to tell if one is within that margin. Signs are counted likewise. A percentage is null where the mean size is within the margin. Agreement between methods doesn't show that they're right.", "quantities": [{"quantity": "adsorption energy, in eV", "methods_and_checks": ["Plane-wave PAW DFT, with one adsorbate in a periodic slab's cell. A learned potential proposed the poses, r²SCAN+rVV10 relaxed the best, and the other functionals took its lowest structure, which they relaxed again on metals and left as it was elsewhere, so another form may be lower in them. Each value is for the lowest structure found in which the adsorbate stays whole, counted from the clean slab and the free adsorbate, and is negative for binding. A member that reacted in every start, or in effect in its lowest structure, is missing. Reactions weren't searched for and no barrier was calculated, so a member with no remark on a lower product may be only metastable too. Members can also differ in their cell, as each one's coverage shows, and unlike surfaces in their slab's thickness and in how fully they're ended."], "members": [{"member": "bare rutile SnO₂(110)", "note": "0.8 per nm²; H bonded to the surface's O at 0.96 Å; on a denser k-mesh than usual; this state may have a partly filled band, so its energy may depend more than usual on the coverage; its class is unchecked against measurements; its own record has a doubt", "r²SCAN+rVV10": -3.64, "rev-vdW-DF2": -3.9, "RPBE-D3": -3.6}, {"member": "fluorinated rutile SnO₂(110), with 4.7 terminal F and 4.7 bridging F per nm²", "note": "0.8 per nm²; H bonded to the surface's F at 1.15 Å; on a denser k-mesh than usual; this state may have a partly filled band, so its energy may depend more than usual on the coverage; its class is unchecked against measurements; its own record has a doubt", "r²SCAN+rVV10": -2.91, "rev-vdW-DF2": -3.44, "RPBE-D3": -3.13}, {"member": "hydroxylated rutile SnO₂(110), with 4.7 terminal OH and 4.7 bridging OH per nm²", "note": "0.8 per nm²; H bonded to the surface's O at 0.97 Å, with 1 O–H bond of the slab opened; on a denser k-mesh than usual; this state may have a partly filled band, so its energy may depend more than usual on the coverage; its class is unchecked against measurements; its own record has a doubt", "r²SCAN+rVV10": -2.48, "rev-vdW-DF2": -2.95, "RPBE-D3": -2.75}], "agreement": {"margin": 0.05, "all methods": {"on_each_member's_sign": {"agree": 3, "disagree": 0}, "on_each_pair's_order": {"agree": 3, "disagree": 0}}, "rev-vdW-DF2 against r²SCAN+rVV10": {"on_each_member's_sign": {"agree": 3, "disagree": 0}, "on_each_pair's_order": {"agree": 3, "disagree": 0}, "mean_difference": -0.42, "mean_absolute_difference_as_percent_of_the_mean_size": 14.0, "mean_absolute_difference_in_changes_between_members_as_percent_of_their_mean_size": 23.3}, "RPBE-D3 against r²SCAN+rVV10": {"on_each_member's_sign": {"agree": 3, "disagree": 0}, "on_each_pair's_order": {"agree": 3, "disagree": 0}, "mean_difference": -0.15, "mean_absolute_difference_as_percent_of_the_mean_size": 5.9, "mean_absolute_difference_in_changes_between_members_as_percent_of_their_mean_size": 26.7}}}]}